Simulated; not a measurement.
{"title": "Electromigration barriers: the Al adatom on HfAl(010)", "crystal": {"formula": "HfAl", "structure": "CrB type", "space group": "Cmcm (63)"}, "face": "An ideal cut, bare and relaxed, with no search for a reconstruction or segregation. It has Al outermost. Of this plane's 4 ideal cuts it's the lowest in r²SCAN, at the exact composition. Those cuts are all between whole layers. A face with only part of its top layer wasn't among them, and can be lower.", "method": "Plane-wave PAW DFT, in a periodic supercell at 0 K, from structures that a learned potential proposed.", "no_result": "The clean face's cell of 64 atoms has an unstable vibration in r²SCAN, of 2.1i THz, so at 0 K it would distort, and its defects' energies aren't given. That is with 0.25 eV of smearing and k-points up to 0.26 Å⁻¹ apart. A slight instability can be an error of those or of the functional, and warmth can steady a real one.", "run_times": ["r²SCAN relaxation of the crystal, and its stresses in each functional, in the DFT code (4 atoms): 157 s on 16 vCPUs (AMD EPYC).", "r²SCAN relaxation of the clean face in the DFT code (8 atoms): 16 s on 16 vCPUs (Intel Xeon).", "r²SCAN relaxation (64 atoms): 38 s on 16 vCPUs (Intel Xeon).", "r²SCAN single point, with a search for lower electronic states, in the DFT code (64 atoms): 286 s on 16 vCPUs (AMD EPYC).", "PBEsol single point, with a search for lower electronic states, in the DFT code (64 atoms): 152 s on 16 vCPUs (Intel Xeon).", "RPBE single point, with a search for lower electronic states, in the DFT code (64 atoms): 177 s on 16 vCPUs (AMD EPYC).", "r²SCAN vibrations in the DFT code (64 atoms): 490 s on 16 vCPUs (Intel Xeon).", "search for forms and paths on a learned potential (65 atoms): 199 s on 16 vCPUs (AMD EPYC)."]}